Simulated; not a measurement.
{"material": "P4/nmm NaMgAs(001) on P-3m1 GeSb₄Te₇(0001)", "family": "junctions of semiconductors and insulators", "design": {"substrate": "GeSb4Te7", "film": "NaMgAs", "fit": 1}, "method": "Our DFT code. r²SCAN+rVV10 with PAW at 480 eV and a dipole correction, on two stoichiometric slabs that meet at one interface, in vacuum. A metal's slab is about 12 Å thick, and another's about 18 to 22 Å, or less in the densest crystals. The learned potential PET-MAD, with D3, thins the strained film, relaxes each slab's far face, and searches the placings of a few stored endings. It moves a magnetic metal, and some other magnets, only as a whole, and those thin as a usual metal does. For up to three pairs of endings, DFT then relaxes up to 6 Å on each side of the interface, with the rest of the film rigid, and the same atoms of each slab alone. The values are those of the pair with the highest work of separation less the cost of its two cuts, which is the potential's less what the bare slabs gain in DFT. Band edges are the unstrained bulk crystals' in HSE06, plus spin–orbit shifts from r²SCAN in VASP where an element is as heavy as Cu (in a magnet, only with Se, Br, Te or I). They are lined up by the atoms' potentials in each slab's middle, and followed to the interface along any field there. Where a metal's carriers enter r²SCAN's own bands, they are read just behind the relaxed atoms. The crystals were relaxed once beforehand in VASP's r²SCAN+rVV10, and PET-MAD ranked their faces.", "check_against_measurements": {"summary": "The valence offsets were compared with published measurements on 103 pairs, whatever face was measured, and the conduction offsets on 40, many of them derived from measured gaps. They were 0.91 and 0.93 eV off (root mean square). Half of the valence offsets were within 0.38 eV, but 19 missed by over 1 eV, and the worst by 3.9 eV. Sorted afterwards, those with a face that is said to be made neutral by a partly filled plane, or with a warning of a field, did no better than predicting no change, and those with a gap of over 6 eV were about 1.2 eV off. The work and the dipole are unchecked. About a fifth of the library was added after this comparison: most of its magnets, ordered alloys and semimetals, every crystal of over 24 atoms, and those with Pr, Nd or a noble gas.", "properties": {"valence offset": {"bar": "missed, with a mean error in a change of 0.92 eV, against a bar of 0.35 and 1.76 for predicting no change", "least_change_taken_as_resolved": "0.95 eV"}, "conduction offset": {"bar": "missed, with a mean error in a change of 0.70 eV, against a bar of 0.35 and 1.42 for predicting no change", "least_change_taken_as_resolved": "0.95 eV"}}}, "no_result": "The band edges of bulk GeSb₄Te₇ couldn't be calculated, so no DFT was run on the interface. The electrons did not reach self-consistency.", "run_times": ["structure search with the learned potential PET-MAD and D3 (162 atoms): 204 s on 16 vCPUs (Intel Xeon).", "r²SCAN+rVV10 potentials and edges of a bulk crystal in our DFT code, 2 runs (6 to 12 atoms): 4 to 17 s each on 16 vCPUs (AMD EPYC).", "HSE06 band edges of a bulk crystal in our DFT code, 2 runs (6 to 12 atoms): 12 to 36 s each on 16 vCPUs (AMD EPYC)."]}